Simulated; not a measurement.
{"material": "I222 Ag₂BaSnSe₄(010) on Fm-3m SrF₂(111)", "family": "junctions of semiconductors and insulators", "design": {"substrate": "SrF2", "film": "Ag2BaSnSe4", "fit": 1}, "method": "One abrupt interface between two stoichiometric slabs in vacuum, at 0 K, with the film strained to the substrate. Indices are on the axes of each space group's standard setting. Each crystal was relaxed beforehand in r²SCAN+rVV10 in VASP. The learned potential PET-MAD ranked its faces and endings, and with D3 chose the arrangement, and but for magnetic metals and some other magnets set the film's thinning and inner displacements and each slab's far face, which DFT holds as they are. r²SCAN+rVV10 in our DFT code (PAW, 480 eV, dipole correction) relaxed up to 6 Å on each side of the interface, and the same atoms of each slab alone, for up to three pairs of endings. The values are those of the pair with the highest work of separation less the cost of its two cuts, which is the potential's less what the bare slabs gain in DFT. Band edges are those of the unstrained bulk crystals in HSE06, plus any spin–orbit shift from r²SCAN in VASP, lined up by the atoms' potentials in each slab's middle, and followed to the interface along any field there.", "check_against_measurements": {"summary": "The valence offsets were compared with published measurements on 103 pairs, whatever face was measured, and the conduction offsets on 40, many of them derived from measured gaps. They were 0.91 and 0.93 eV off (root mean square). Half of the valence offsets were within 0.38 eV, but 19 missed by over 1 eV, and the worst by 3.9 eV. Sorted afterwards, those with a face that is said to be made neutral by a partly filled plane, or with a warning of a field, did no better than predicting no change, and those with a gap of over 6 eV were about 1.2 eV off. The work and the dipole are unchecked. About a fifth of the library was added after this comparison: most of its magnets, ordered alloys and semimetals, every crystal of over 24 atoms, and those with Pr, Nd or a noble gas.", "properties": {"valence offset": {"bar": "missed, with a mean error in a change of 0.92 eV, against a bar of 0.35 and 1.76 for predicting no change", "least_change_taken_as_resolved": "0.95 eV"}, "conduction offset": {"bar": "missed, with a mean error in a change of 0.70 eV, against a bar of 0.35 and 1.42 for predicting no change", "least_change_taken_as_resolved": "0.95 eV"}}}, "known_limit": "Our DFT code often warns that a k-mesh, which is shifted off Γ, lacks the crystal's symmetry. For 107 bulk crystals with that warning, the HSE06 gaps were within 0.1 eV of VASP's. Its effect on the slabs is untested.", "warnings": ["Nothing tests how far the two crystals would react in time, or whether this interface could be grown. Other faces, endings or oxygen contents can give very different values."], "substrate": {"formula": "SrF2", "space_group": "Fm-3m", "lattice_lengths_A": [5.774, 5.774, 5.774], "face": "(111)", "cells_in_the_ending": 1, "outer_planes_before_relaxing": "F, Sr at 0.8 Å, F at 1.7 Å", "on_the_relaxed_bare_face": "each element's outermost atom lies at a depth of 0.0 Å for F and 0.8 Å for Sr", "hse06_gap_eV": 9.07, "r2scan_rvv10_gap_without_spin_orbit_coupling_eV": 7.5, "spin_orbit_coupling_included": true, "bare_ionisation_energy_eV": 9.4, "bare_electron_affinity_eV": 0.33}, "film": {"formula": "Ag2BaSnSe4", "space_group": "I222", "lattice_lengths_A": [7.139, 7.479, 8.349], "face": "(010)", "cells_in_the_ending": 1, "outer_planes_before_relaxing": "Se₂, Ag₂BaSn at 1.5 Å, Se₂ at 3.0 Å", "on_the_relaxed_bare_face": "each element's outermost atom lies at a depth of 0.0 Å for Se, 1.4 Å for Sn, 1.6 Å for Ag and 1.7 Å for Ba", "note": "The lattice lengths are the unstrained crystal's, and the bare levels the strained film's.", "hse06_gap_eV": 0.87, "r2scan_rvv10_gap_without_spin_orbit_coupling_eV": 0.39, "spin_orbit_coupling_included": true, "bare_ionisation_energy_eV": 5.1, "bare_electron_affinity_eV": 4.22}, "fit": "1 cell of Ag₂BaSnSe₄(010) on 4 of SrF₂(111), with [100] along [1-21], in 57.7 Å² and 120 atoms; the film is strained by −0.9% and −2.2% in the plane and +2.0% along its normal", "values": {"valence_offset_eV": 5.07, "conduction_offset_eV": -3.13, "work_of_separation_J_per_m2": 0.29, "shortest_distance_across_A": 2.65, "interface_dipole_eV": 0.76, "alignment": "straddling (type I), with the lower conduction edge in Ag₂BaSnSe₄ and the higher valence edge in Ag₂BaSnSe₄"}, "standard_errors": {}, "definitions": {"valence_offset_eV": "The film's valence edge less the substrate's.", "conduction_offset_eV": "The film's conduction edge less the substrate's.", "work_of_separation_J_per_m2": "The energy to part the interface into two relaxed slabs, with the film still strained.", "shortest_distance_across_A": "The shortest distance between an atom of the substrate and one of the film.", "interface_dipole_eV": "How far joining raises the film's levels against the substrate's, from where a common vacuum level puts them."}, "search": ["the learned potential PET-MAD, with D3's dispersion, relaxed 32 placings, and has a work of separation of 0.31 J/m² for this one", "SrF₂ ends, before relaxing and in one cell of its face, in F, Sr at 0.8 Å, F at 1.7 Å", "Ag₂BaSnSe₄ ends, before relaxing and in one cell of its face, in Se₂, Ag₂BaSn at 1.5 Å, Se₂ at 3.0 Å", "Ag₂BaSnSe₄ is chiral, and the search may have laid it in either hand"], "other_endings": [], "bonding": "shortest distance across 2.65 Å (Ba–F, the film's atom first); contacts within 1.17 times their covalent radii and 0.7 Å of both atoms' shortest: Ba–F 1.7 per nm² at 2.65 Å, Se–Sr 3.5 per nm² at 3.16–3.42 Å", "structure": {"cell_A": [[0.0, 7.072, 0.0], [-8.165, 0.0, 0.0], [0.0, 0.0, 56.0]], "symbols": "F Sr F F Sr F F Sr F F Sr F F Sr F F Sr F F Sr F F Sr F F Sr F F Sr F F Sr F F Sr F F Sr F F Sr F F Sr F F Sr F F Sr F F Sr F F Sr F F Sr F F Sr F F Sr F F Sr F F Sr F Se Se Ag Ag Ba Sn Se Se Se Se Ag Ag Ba Sn Se Se Se Se Ag Ag Ba Sn Se Se Se Se Ag Ag Ba Sn Se Se Se Se Ag Ag Ba Sn Se Se Se Se Ag Ag Ba Sn Se Se", "substrate_atoms": 72, "positions_from_the_learned_potential_A": [[-4.08, 0.0, 6.8], [-2.04, 1.18, 7.62], [-4.08, 2.36, 8.45], [-2.04, 1.18, 10.09], [-4.08, 2.36, 10.93], [-4.08, 0.0, 11.77], [-4.08, 2.36, 13.44], [-4.08, 0.0, 14.27], [-2.04, 1.18, 15.1], [-4.08, 0.0, 16.77], [-2.04, 1.18, 17.6], [-4.08, 2.36, 18.44], [-2.04, 1.18, 20.1], [-4.08, 2.35, 20.94], [-4.09, 0.0, 21.79], [-3.96, 2.33, 23.45], [-4.13, 7.07, 24.26], [-1.85, 1.01, 25.62], [-6.12, 3.54, 6.8], [-4.08, 4.71, 7.62], [-6.12, 5.89, 8.45], [-4.08, 4.72, 10.09], [-6.13, 5.89, 10.93], [-6.12, 3.54, 11.77], [-6.12, 5.89, 13.44], [-6.12, 3.54, 14.27], [-4.08, 4.71, 15.1], [-6.12, 3.54, 16.77], [-4.08, 4.71, 17.6], [-6.12, 5.89, 18.44], [-4.08, 4.71, 20.1], [-6.12, 5.88, 20.92], [-6.12, 3.5, 21.82], [-6.11, 5.85, 23.4], [-6.11, 3.55, 24.29], [-4.04, 4.77, 25.04], [-8.16, 0.0, 6.8], [-6.12, 1.18, 7.62], [-8.16, 2.36, 8.45], [-6.12, 1.18, 10.09], [-0.0, 2.36, 10.93], [0.0, 0.0, 11.77], [-8.17, 2.36, 13.44], [0.0, 0.0, 14.27], [-6.12, 1.18, 15.1], [0.0, 0.0, 16.77], [-6.12, 1.18, 17.6], [-8.17, 2.36, 18.44], [-6.12, 1.18, 20.1], [-0.0, 2.36, 20.93], [-8.16, 7.06, 21.74], [-0.13, 2.32, 23.42], [-8.14, 7.04, 24.21], [-6.16, 1.2, 24.77], [-2.04, 3.54, 6.8], [-8.16, 4.71, 7.62], [-2.04, 5.89, 8.45], [-8.16, 4.72, 10.09], [-2.04, 5.89, 10.93], [-2.04, 3.54, 11.77], [-2.04, 5.89, 13.44], [-2.04, 3.54, 14.27], [-0.0, 4.71, 15.1], [-2.04, 3.54, 16.77], [0.0, 4.71, 17.6], [-2.04, 5.89, 18.44], [0.0, 4.71, 20.1], [-2.05, 5.9, 20.92], [-2.05, 3.57, 21.77], [-2.06, 5.97, 23.42], [-2.05, 3.6, 24.23], [-0.03, 4.65, 25.01], [-3.3, 5.87, 49.2], [-0.13, 3.07, 49.2], [-0.26, 1.09, 47.62], [-3.16, 0.77, 47.63], [-5.79, 4.46, 47.52], [-1.71, 4.47, 47.81], [-3.11, 2.94, 46.28], [-0.31, 6.0, 46.28], [-7.24, 2.41, 45.3], [-4.34, 6.53, 45.3], [-4.31, 4.46, 43.82], [-7.27, 4.48, 43.82], [-1.71, 0.93, 43.83], [-5.79, 0.93, 43.84], [-7.23, 6.56, 42.33], [-4.35, 2.38, 42.33], [-3.15, 5.94, 41.51], [-0.26, 3.0, 41.51], [-0.22, 0.92, 40.0], [-3.19, 0.94, 40.01], [-5.79, 4.47, 40.02], [-1.7, 4.47, 40.02], [-3.14, 3.02, 38.51], [-0.27, 5.92, 38.51], [-7.23, 2.4, 37.69], [-4.35, 6.53, 37.69], [-4.31, 4.46, 36.19], [-7.27, 4.48, 36.19], [-1.71, 0.93, 36.2], [-5.79, 0.93, 36.21], [-7.23, 6.56, 34.7], [-4.35, 2.38, 34.7], [-3.15, 5.94, 33.88], [-0.26, 3.0, 33.88], [-0.23, 0.95, 32.36], [-3.18, 0.92, 32.35], [-5.78, 4.47, 32.37], [-1.71, 4.46, 32.39], [-3.12, 2.99, 30.88], [-0.29, 5.95, 30.89], [-7.31, 2.32, 30.02], [-4.22, 6.57, 29.99], [-4.34, 4.43, 28.67], [-7.25, 4.5, 28.77], [-1.69, 0.92, 28.25], [-5.76, 0.93, 28.54], [-7.11, 6.4, 27.15], [-4.39, 2.48, 27.09]], "relaxed_positions_A": [[-4.08, 0.0, 6.8], [-2.04, 1.18, 7.62], [-4.08, 2.36, 8.45], [-2.04, 1.18, 10.09], [-4.08, 2.36, 10.93], [-4.08, 0.0, 11.77], [-4.08, 2.36, 13.44], [-4.08, 0.0, 14.27], [-2.04, 1.18, 15.1], [-4.08, 0.0, 16.77], [-2.04, 1.18, 17.6], [-4.08, 2.36, 18.44], [-2.04, 1.18, 20.1], [-4.08, 2.35, 20.94], [-4.09, 0.01, 21.78], [-3.96, 2.33, 23.44], [-4.13, 7.08, 24.27], [-1.84, 1.02, 25.59], [-6.12, 3.54, 6.8], [-4.08, 4.71, 7.62], [-6.12, 5.89, 8.45], [-4.08, 4.72, 10.09], [-6.13, 5.89, 10.93], [-6.12, 3.54, 11.77], [-6.12, 5.89, 13.44], [-6.12, 3.54, 14.27], [-4.08, 4.71, 15.1], [-6.12, 3.54, 16.77], [-4.08, 4.71, 17.6], [-6.12, 5.89, 18.44], [-4.08, 4.71, 20.1], [-6.12, 5.88, 20.93], [-6.12, 3.51, 21.81], [-6.11, 5.85, 23.39], [-6.1, 3.56, 24.3], [-4.03, 4.79, 25.02], [-8.16, 0.0, 6.8], [-6.12, 1.18, 7.62], [-8.16, 2.36, 8.45], [-6.12, 1.18, 10.09], [-0.0, 2.36, 10.93], [0.0, 0.0, 11.77], [-8.17, 2.36, 13.44], [0.0, 0.0, 14.27], [-6.12, 1.18, 15.1], [0.0, 0.0, 16.77], [-6.12, 1.18, 17.6], [-8.17, 2.36, 18.44], [-6.12, 1.18, 20.1], [-0.0, 2.36, 20.95], [-8.16, 7.06, 21.73], [-0.14, 2.32, 23.41], [-8.15, 7.04, 24.2], [-6.17, 1.21, 24.7], [-2.04, 3.54, 6.8], [-8.16, 4.71, 7.62], [-2.04, 5.89, 8.45], [-8.16, 4.72, 10.09], [-2.04, 5.89, 10.93], [-2.04, 3.54, 11.77], [-2.04, 5.89, 13.44], [-2.04, 3.54, 14.27], [0.0, 4.71, 15.1], [-2.04, 3.54, 16.77], [0.0, 4.71, 17.6], [-2.04, 5.89, 18.44], [0.0, 4.71, 20.1], [-2.05, 5.9, 20.93], [-2.05, 3.57, 21.77], [-2.06, 5.96, 23.41], [-2.05, 3.59, 24.24], [-0.04, 4.64, 24.99], [-3.28, 5.86, 49.18], [-0.11, 3.07, 49.18], [-0.24, 1.09, 47.61], [-3.14, 0.77, 47.61], [-5.78, 4.46, 47.5], [-1.69, 4.47, 47.79], [-3.09, 2.94, 46.26], [-0.29, 6.0, 46.26], [-7.22, 2.41, 45.28], [-4.32, 6.53, 45.28], [-4.29, 4.46, 43.8], [-7.25, 4.48, 43.8], [-1.69, 0.93, 43.81], [-5.77, 0.93, 43.82], [-7.21, 6.56, 42.31], [-4.33, 2.38, 42.31], [-3.13, 5.94, 41.49], [-0.25, 3.0, 41.49], [-0.21, 0.92, 39.98], [-3.17, 0.94, 39.99], [-5.77, 4.47, 40.0], [-1.69, 4.47, 40.0], [-3.13, 3.02, 38.49], [-0.25, 5.91, 38.49], [-7.21, 2.4, 37.67], [-4.33, 6.53, 37.67], [-4.29, 4.46, 36.17], [-7.25, 4.48, 36.17], [-1.69, 0.93, 36.18], [-5.77, 0.93, 36.19], [-7.21, 6.56, 34.68], [-4.33, 2.38, 34.68], [-3.13, 5.94, 33.86], [-0.25, 3.0, 33.86], [-0.22, 0.94, 32.36], [-3.16, 0.91, 32.34], [-5.77, 4.47, 32.36], [-1.69, 4.46, 32.38], [-3.09, 2.98, 30.87], [-0.29, 5.95, 30.88], [-7.29, 2.34, 29.97], [-4.2, 6.55, 29.93], [-4.32, 4.38, 28.65], [-7.24, 4.53, 28.75], [-1.67, 0.92, 28.23], [-5.74, 0.93, 28.52], [-7.09, 6.4, 27.11], [-4.38, 2.46, 27.04]], "largest_force_eV_per_A": 0.058}, "run_times": ["structure search with the learned potential PET-MAD and D3 (120 atoms): 227 s on 16 vCPUs (AMD EPYC).", "r²SCAN+rVV10 potentials and edges of a bulk crystal in our DFT code, 2 runs (3 to 8 atoms): 8 s each on 16 vCPUs (AMD EPYC, Intel Xeon).", "HSE06 band edges of a bulk crystal in our DFT code, 2 runs (3 to 8 atoms): 9 to 16 s each on 16 vCPUs (AMD EPYC, Intel Xeon).", "r²SCAN+rVV10 relaxation of a slab in our DFT code, 3 runs (48 to 120 atoms): 51 to 464 s each on 16 vCPUs (Intel Xeon).", "r²SCAN+rVV10 single point of a slab in our DFT code, 3 runs (48 to 120 atoms): 76 to 207 s each on 16 vCPUs (AMD EPYC, Intel Xeon)."]}